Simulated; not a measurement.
{"series": "Wet etching by H₃O⁺ (hydrolysis), with 2 further water molecules: Si(OH)₃ bound to a bridging C", "what_changes": "the group that leaves", "about": "These values are gathered from the members' own records, and the series may have further members that aren't given here. A pair of members is compared in the methods that have both. The methods disagree on it if two put it in opposite orders, each by more than any stated margin, and it's otherwise too close to tell if one is within that margin. Signs are counted likewise. A percentage is null where the mean size is within the margin. Agreement between methods doesn't show that they're right.", "quantities": [{"quantity": "the free-energy barrier at 25 °C, in kJ/mol, as the largest rise from the separate reactants, their complex or an intermediate", "methods_and_checks": ["Each cluster is a free molecule, whose name gives the bond that breaks after a dash, or as atoms 1 and 2 of its SMILES, and one step's rate isn't a film's etch rate. The functionals' values are def2-TZVPD single points by PySCF 2.15.1, in SMD water unless another continuum is named, on B3LYP-D4's structures, which a learned potential proposed, and with B3LYP-D4's vibrations. Any CCSD(T) is Psi4 1.11's DLPNO, with MP2's correction to the basis limit and ωB97M-V's solvation. The separate reactants are the cluster alone, and the etchant with its waters, each at 1 mol/L but for water, which is pure. Every method's barrier is along the path whose top is the lowest found by ωB97M-V, though it may start from a minimum beside that path, and every method's highest free energy is on that same path, which needn't be the lowest by the other methods. These calculations missed their check against measurements. ωB97M-V's barriers are 13 kJ/mol (17%) off on average for molecules in water, and order 49 of 53 clearly different pairs rightly, but its differences are about as far off as the measured ones are large. Against films' etch rates it's 27 kJ/mol (30%) off for Si, Ge and their compounds, and 44 (54%) too low for metals' oxides. It orders only 24 of 35 clear pairs of films rightly, and wrongly makes nitride faster than silica in dilute HF, and Ge slower than Si in H₂O₂.", "H₃O⁺ has to stay beside the bond, and one of its own few waters attacks, so its barrier is probably higher than in a bath. ", "Water's own path also runs in such a bath, so a barrier above water's doesn't mean that this etchant slows the step."], "members": [{"member": "Si(OH)₃–CH₃", "note": "Dissociative.", "ωB97M-V": 164.0, "PBE0-D3(BJ)": 156.8, "r²SCAN-D4": 149.5, "LC-ωPBE-D3(BJ)": 165.7, "CCSD(T)": 170.8, "ωB97M-V in C-PCM": 158.8}, {"member": "Si(OH)₃–CH₂SiH₃", "note": "Dissociative.", "ωB97M-V": 150.6, "PBE0-D3(BJ)": 141.2, "r²SCAN-D4": 135.8, "LC-ωPBE-D3(BJ)": 150.8, "CCSD(T)": 155.7, "ωB97M-V in C-PCM": 145.1}], "agreement": {"margin": 4.0, "all methods": {"on_each_member's_sign": {"agree": 2, "disagree": 0}, "on_each_pair's_order": {"agree": 1, "disagree": 0}}, "PBE0-D3(BJ) against ωB97M-V": {"on_each_member's_sign": {"agree": 2, "disagree": 0}, "on_each_pair's_order": {"agree": 1, "disagree": 0}, "mean_difference": -8.3, "mean_absolute_difference_as_percent_of_the_mean_size": 5.3, "mean_absolute_difference_in_changes_between_members_as_percent_of_their_mean_size": 16.4}, "r²SCAN-D4 against ωB97M-V": {"on_each_member's_sign": {"agree": 2, "disagree": 0}, "on_each_pair's_order": {"agree": 1, "disagree": 0}, "mean_difference": -14.6, "mean_absolute_difference_as_percent_of_the_mean_size": 9.3, "mean_absolute_difference_in_changes_between_members_as_percent_of_their_mean_size": 2.2}, "LC-ωPBE-D3(BJ) against ωB97M-V": {"on_each_member's_sign": {"agree": 2, "disagree": 0}, "on_each_pair's_order": {"agree": 1, "disagree": 0}, "mean_difference": 0.95, "mean_absolute_difference_as_percent_of_the_mean_size": 0.6, "mean_absolute_difference_in_changes_between_members_as_percent_of_their_mean_size": 11.2}, "CCSD(T) against ωB97M-V": {"on_each_member's_sign": {"agree": 2, "disagree": 0}, "on_each_pair's_order": {"agree": 1, "disagree": 0}, "mean_difference": 5.95, "mean_absolute_difference_as_percent_of_the_mean_size": 3.8, "mean_absolute_difference_in_changes_between_members_as_percent_of_their_mean_size": 12.7}, "ωB97M-V in C-PCM against ωB97M-V": {"on_each_member's_sign": {"agree": 2, "disagree": 0}, "on_each_pair's_order": {"agree": 1, "disagree": 0}, "mean_difference": -5.35, "mean_absolute_difference_as_percent_of_the_mean_size": 3.4, "mean_absolute_difference_in_changes_between_members_as_percent_of_their_mean_size": 2.2}}}, {"quantity": "the path's highest free energy above the separate reactants at 25 °C, in kJ/mol", "methods_and_checks": ["Each cluster is a free molecule, whose name gives the bond that breaks after a dash, or as atoms 1 and 2 of its SMILES, and one step's rate isn't a film's etch rate. The functionals' values are def2-TZVPD single points by PySCF 2.15.1, in SMD water unless another continuum is named, on B3LYP-D4's structures, which a learned potential proposed, and with B3LYP-D4's vibrations. Any CCSD(T) is Psi4 1.11's DLPNO, with MP2's correction to the basis limit and ωB97M-V's solvation. The separate reactants are the cluster alone, and the etchant with its waters, each at 1 mol/L but for water, which is pure. Every method's barrier is along the path whose top is the lowest found by ωB97M-V, though it may start from a minimum beside that path, and every method's highest free energy is on that same path, which needn't be the lowest by the other methods. These calculations missed their check against measurements. ωB97M-V's barriers are 13 kJ/mol (17%) off on average for molecules in water, and order 49 of 53 clearly different pairs rightly, but its differences are about as far off as the measured ones are large. Against films' etch rates it's 27 kJ/mol (30%) off for Si, Ge and their compounds, and 44 (54%) too low for metals' oxides. It orders only 24 of 35 clear pairs of films rightly, and wrongly makes nitride faster than silica in dilute HF, and Ge slower than Si in H₂O₂.", "H₃O⁺ has to stay beside the bond, and one of its own few waters attacks, so its barrier is probably higher than in a bath. ", "Water's own path also runs in such a bath, so a barrier above water's doesn't mean that this etchant slows the step."], "members": [{"member": "Si(OH)₃–CH₃", "ωB97M-V": 164.0, "PBE0-D3(BJ)": 156.8, "r²SCAN-D4": 149.5, "LC-ωPBE-D3(BJ)": 165.7, "CCSD(T)": 170.8, "ωB97M-V in C-PCM": 158.8}, {"member": "Si(OH)₃–CH₂SiH₃", "ωB97M-V": 150.6, "PBE0-D3(BJ)": 141.2, "r²SCAN-D4": 135.8, "LC-ωPBE-D3(BJ)": 150.8, "CCSD(T)": 155.7, "ωB97M-V in C-PCM": 145.1}], "agreement": {"margin": 4.0, "all methods": {"on_each_member's_sign": {"agree": 2, "disagree": 0}, "on_each_pair's_order": {"agree": 1, "disagree": 0}}, "PBE0-D3(BJ) against ωB97M-V": {"on_each_member's_sign": {"agree": 2, "disagree": 0}, "on_each_pair's_order": {"agree": 1, "disagree": 0}, "mean_difference": -8.3, "mean_absolute_difference_as_percent_of_the_mean_size": 5.3, "mean_absolute_difference_in_changes_between_members_as_percent_of_their_mean_size": 16.4}, "r²SCAN-D4 against ωB97M-V": {"on_each_member's_sign": {"agree": 2, "disagree": 0}, "on_each_pair's_order": {"agree": 1, "disagree": 0}, "mean_difference": -14.6, "mean_absolute_difference_as_percent_of_the_mean_size": 9.3, "mean_absolute_difference_in_changes_between_members_as_percent_of_their_mean_size": 2.2}, "LC-ωPBE-D3(BJ) against ωB97M-V": {"on_each_member's_sign": {"agree": 2, "disagree": 0}, "on_each_pair's_order": {"agree": 1, "disagree": 0}, "mean_difference": 0.95, "mean_absolute_difference_as_percent_of_the_mean_size": 0.6, "mean_absolute_difference_in_changes_between_members_as_percent_of_their_mean_size": 11.2}, "CCSD(T) against ωB97M-V": {"on_each_member's_sign": {"agree": 2, "disagree": 0}, "on_each_pair's_order": {"agree": 1, "disagree": 0}, "mean_difference": 5.95, "mean_absolute_difference_as_percent_of_the_mean_size": 3.8, "mean_absolute_difference_in_changes_between_members_as_percent_of_their_mean_size": 12.7}, "ωB97M-V in C-PCM against ωB97M-V": {"on_each_member's_sign": {"agree": 2, "disagree": 0}, "on_each_pair's_order": {"agree": 1, "disagree": 0}, "mean_difference": -5.35, "mean_absolute_difference_as_percent_of_the_mean_size": 3.4, "mean_absolute_difference_in_changes_between_members_as_percent_of_their_mean_size": 2.2}}}]}